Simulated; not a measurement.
{"property": "segregation of a dopant, solute or vacancy to a planar fault", "host": "ZnO", "host_structure": "wurtzite", "fault": "inversion domain boundary of the type IDB* on (1 0 -1 0)", "guest": "F on a site of O, at a charge of +1", "series": ["Guests on sites of O at the inversion domain boundary of the type IDB* on (1 0 -1 0) in wurtzite ZnO"], "definition": "A segregation energy is that of the cell with the guest at a site, less that with it at the reference, 7.5 Å from the fault's middle. A negative one means that the fault binds the guest. The two elements change places across the boundary, and one side is shifted by c/2, so that as built no like atoms bond. The cell has a uniform background of opposite charge, and no free carriers. The record is for this charge alone, which needn't be the stable one.", "method": "r²SCAN, with plane waves and PAW, in a fixed periodic cell of 288 sites, in which the faults lie 17 Å apart and the guest 9.7 Å from its images. The learned potential PET-MAD, which knows no charge, relaxed 24 starts, with the guest or its neighbours pushed off each site. r²SCAN relaxed every atom, from each ideal site, shaken and without symmetry. The plane waves faded out smoothly about a cutoff of 570 eV, with Gaussian smearing of 0.01 eV, and energies are taken to zero width. The k-mesh was 2×2×1, shifted off Γ. The DFT code's search for lower electronic states ran on each final structure, and included magnetic ones. HSE06 and PBEsol repeated the main sites as single points on r²SCAN's structures, at 510 and 510 eV. The structures were scaled by 0.999 for PBEsol, which brings the pure host to that functional's own volume. There is no spin–orbit coupling, and no vibration or temperature. Neighbours are listed out to 2.40 Å, or to 1.22 times the nearest one's distance if that is more.", "known_errors": "No segregation energy has been checked against a measurement. Wider or longer cells moved ten guests' energies by 0.003 eV (3%) on average, and at most by 0.019. A search with about three times the starts, and harder shakes, changed one of 32 cases drawn at random by over 0.01 eV: an interstitial H, by 0.08. None of those guests had a lone pair.", "segregation_energy_on_the_site_nearest_the_fault's_middle_eV": {"r2SCAN": -0.152, "HSE06": -0.151, "PBEsol": -0.15}, "agreement": "The methods agree on the sign. They span 0.002, or 1% of their mean size.", "sites": [{"height_ang": -0.98, "segregation_energy_eV": {"r2SCAN": -0.152, "HSE06": -0.151, "PBEsol": -0.15}, "r2SCAN": {"without_the_guest": {"neighbours_ang": "2 Zn at 1.952, 1 Zn at 1.969, 1 Zn at 2.029", "bader_charge_e": -1.3}, "neighbours_ang": "2 Zn at 2.113, 1 Zn at 2.151, 1 Zn at 2.367", "move_off_the_site_ang": 0.06, "bader_charge_e": -0.81, "gap_on_a_mesh_that_misses_the_band_edges_eV": 1.69}}, {"height_ang": -1.9, "segregation_energy_eV": {"r2SCAN": 0.108, "HSE06": 0.117, "PBEsol": 0.1}, "r2SCAN": {"without_the_guest": {"neighbours_ang": "2 Zn at 1.951, 1 Zn at 1.976, 1 Zn at 1.981", "bader_charge_e": -1.29}, "neighbours_ang": "2 Zn at 2.118, 1 Zn at 2.196, 1 Zn at 2.203", "move_off_the_site_ang": 0.02, "bader_charge_e": -0.81, "gap_on_a_mesh_that_misses_the_band_edges_eV": 1.68}}, {"height_ang": -3.77, "segregation_energy_eV": {"r2SCAN": -0.027}, "r2SCAN": {"without_the_guest": {"neighbours_ang": "2 Zn at 1.969, 2 Zn at 1.977", "bader_charge_e": -1.29}, "neighbours_ang": "2 Zn at 2.154, 1 Zn at 2.179, 1 Zn at 2.213", "move_off_the_site_ang": 0.02, "bader_charge_e": -0.81, "gap_on_a_mesh_that_misses_the_band_edges_eV": 1.7}}, {"height_ang": -4.7, "segregation_energy_eV": {"r2SCAN": 0.016}, "r2SCAN": {"without_the_guest": {"neighbours_ang": "3 Zn at 1.970, 1 Zn at 1.979", "bader_charge_e": -1.29}, "neighbours_ang": "2 Zn at 2.154, 1 Zn at 2.184, 1 Zn at 2.193", "move_off_the_site_ang": 0.03, "bader_charge_e": -0.81, "gap_on_a_mesh_that_misses_the_band_edges_eV": 1.71}}, {"height_ang": -6.57, "segregation_energy_eV": {"r2SCAN": -0.006}, "r2SCAN": {"without_the_guest": {"neighbours_ang": "3 Zn at 1.971, 1 Zn at 1.978", "bader_charge_e": -1.29}, "neighbours_ang": "2 Zn at 2.159, 1 Zn at 2.182, 1 Zn at 2.189", "move_off_the_site_ang": 0.03, "bader_charge_e": -0.81, "gap_on_a_mesh_that_misses_the_band_edges_eV": 1.72}}, {"height_ang": -7.5, "role": "the reference", "stands_at_eV": 0.0, "r2SCAN": {"without_the_guest": {"neighbours_ang": "3 Zn at 1.970, 1 Zn at 1.979", "bader_charge_e": -1.29}, "neighbours_ang": "2 Zn at 2.159, 1 Zn at 2.181, 1 Zn at 2.190", "move_off_the_site_ang": 0.03, "bader_charge_e": -0.81, "gap_on_a_mesh_that_misses_the_band_edges_eV": 1.72}}], "clean_fault_r2SCAN": {"energy_mJ_per_m2": 167, "expansion_along_the_normal_ang": 0.059, "volume_for_each_site_ang3": 11.85}, "perfect_crystal_r2SCAN": {"space_group": "P6_3mc (186)", "unstrained_cell_to_which_the_indices_refer": {"a_ang": 3.236, "b_ang": 3.236, "c_ang": 5.212, "alpha": 90.0, "beta": 90.0, "gamma": 120.0}, "bulk_modulus_at_fixed_shape_and_sites_GPa": 150, "unstrained_gap_eV": 1.26}, "structures_r2SCAN": {"about": "The atoms are those nearest the guest, in Å from it, with z along the fault's normal.", "cell_ang": [[9.707, 0.0, 0.0], [0.0, 10.423, 0.0], [0.0, 0.0, 33.743]], "at_a_height_of_-0.98_ang": ["F 0.000 0.000 0.000", "Zn -1.756 -0.605 -1.008", "Zn 1.756 -0.605 -1.008", "Zn 0.000 0.180 2.143", "Zn 0.000 2.367 0.040", "O 0.000 2.127 1.937", "O -1.609 -2.538 -0.931", "O 1.609 -2.538 -0.931", "Zn 0.000 -3.168 -0.023", "O -1.609 0.082 -2.797", "O 1.608 0.082 -2.797", "O 3.229 0.069 0.010", "O -3.229 0.069 0.010", "O -1.618 2.678 -0.928", "O 1.618 2.678 -0.928", "O -1.625 -0.497 2.877", "O 1.625 -0.497 2.877", "O 0.000 -3.074 1.934"], "at_the_reference": ["F 0.000 0.000 0.000", "Zn -1.771 -0.682 1.028", "Zn 1.772 -0.682 1.028", "Zn 0.000 -0.685 -2.070", "Zn 0.000 2.190 0.001", "O 0.000 -2.605 -1.858", "O 1.612 -2.606 0.931", "O -1.612 -2.606 0.931", "O 0.000 2.600 -1.875", "O 1.624 2.601 0.942", "O -1.625 2.601 0.942", "O 3.230 0.015 -0.017", "O -3.230 0.015 -0.017", "O 1.611 0.025 2.804", "O -1.611 0.025 2.804", "O 1.626 0.021 -2.802", "O -1.626 0.021 -2.802", "Zn 0.000 -3.254 0.001"]}, "run_times": ["r²SCAN relaxation of the perfect crystal, in the DFT code (4 atoms): 13 s on 8 vCPUs (AMD EPYC).", "a search of a boundary's structures on the learned potential PET-MAD (48 atoms): 48 s on 16 vCPUs (Intel Xeon).", "r²SCAN relaxation of a fault, with single points of it and of the perfect crystal, in the DFT code (48 atoms): 242 s on 16 vCPUs (AMD EPYC).", "a search of a guest's sites and forms on the learned potential PET-MAD (288 atoms): 138 s on 16 vCPUs (Intel Xeon).", "r²SCAN runs of the wide cell without a guest, in the DFT code, 2 runs (288 atoms): 36 to 182 s each on 16 vCPUs (AMD EPYC, Intel Xeon).", "r²SCAN relaxation and single point of a guest at one site, in the DFT code, 5 runs (288 atoms): 27 to 28 s each on one H100.", "r²SCAN relaxation and single point of a guest at one site, in the DFT code (288 atoms): 1,323 s on 16 vCPUs (Intel Xeon).", "HSE06 single points on r²SCAN's structures, in the DFT code (288 atoms): 115 s on one H100.", "PBEsol search for the perfect crystal's volume, in the DFT code (4 atoms): 4 s on 8 vCPUs (AMD EPYC).", "PBEsol single points on r²SCAN's structures, in the DFT code, 3 runs (288 atoms): 370 to 531 s each on 16 vCPUs (AMD EPYC, AMD EPYC 9755, Intel Xeon)."]}